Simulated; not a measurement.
{"formula": "Hf10Ga6C", "space_group": "P-31m", "property": "Bader charges", "method": {"name": "r²SCAN, with Bader's analysis of the density", "program": "our DFT code", "known_error": "In our tests on over 100 crystals, our DFT code's and VASP's mean charges of an element differed by 0.01 e in the median, and by about 0.3 e at most, in perchlorates, where our DFT code's match a calculation with all the electrons."}, "notes": ["Sites are numbered by element in the order of the structure's list, and are given only where an element's atoms differ by 0.05 e or more.", "A Bader charge is not an oxidation state: in a salt it's usually smaller, and in an alloy it also counts how the atoms share the space.", "Our own script averages the atoms' charges, and gives any maximum of the density on a bond between two like atoms of a non-metal or metalloid to those atoms.", "Electrons between the atoms, as in an electride, count as an atom's unless the density has a maximum there.", "The values leave out spin–orbit coupling."], "structure": {"cell": {"a": 7.965, "c": 5.689}, "sites": [["Hf", "2c", "1/3", "2/3", 0], ["Hf", "2d", "1/3", "2/3", 0.5], ["Hf", "6k", 0.2344, 0, 0.2391], ["Ga", "6k", 0.3974, 0, 0.7469], ["C", "1a", 0, 0, 0]], "relaxed_in": "r²SCAN", "starting_structure": "a guess, made by putting other elements into another crystal's structure, and relaxing or resizing it with learned potentials"}, "values": {"mean_charges_e": {"Hf": 1.25, "Ga": -1.7, "C": -2.27}, "charges_of_unlike_sites_e": {"Hf1": 1.03, "Hf2": 1.08, "Hf3": 1.38}, "mean_basin_volumes_Å3": {"Hf": 16.1, "Ga": 22.9, "C": 14.4}}, "ground_state": {"method": "r²SCAN", "program": "our DFT code", "energy_above_hull_meV_per_atom": 0, "magnetic_order": "none"}, "run_times": {"this_property": ["Our DFT code, r²SCAN single point with Bader charges (17 atoms, 324 k-points): 27 s on 16 vCPUs (AMD EPYC)."]}}